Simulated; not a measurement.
{"material": "I4₁/amd CaCrO₄(100) on R-3 CrGeTe₃(0001)", "family": "junctions of semiconductors and insulators", "design": {"substrate": "CrGeTe3", "film": "CaCrO4", "fit": 1}, "method": "One abrupt interface between two stoichiometric slabs in vacuum, at 0 K, with the film strained to the substrate. Indices are on the axes of each space group's standard setting. Each crystal was relaxed beforehand in r²SCAN+rVV10 in VASP. The learned potential PET-MAD ranked its faces and endings, and with D3 chose the arrangement, and but for magnetic metals and some other magnets set the film's thinning and inner displacements and each slab's far face, which DFT holds as they are. r²SCAN+rVV10 in our DFT code (PAW, 480 eV, dipole correction) relaxed up to 6 Å on each side of the interface, and the same atoms of each slab alone, for up to three pairs of endings. The values are those of the pair with the highest work of separation less the cost of its two cuts, which is the potential's less what the bare slabs gain in DFT. Band edges are those of the unstrained bulk crystals in HSE06, plus any spin–orbit shift, lined up by the atoms' potentials in each slab's middle, and followed to the interface along any field there. The spin–orbit shifts of CrGeTe₃ are HSE06's own, on that build. They're how far the whole zone's edges move, against the mean potential, when the coupling is turned on.", "check_against_measurements": {"summary": "The valence offsets were compared with published measurements on 103 pairs, whatever face was measured, and the conduction offsets on 40, many of them derived from measured gaps. They were 0.91 and 0.93 eV off (root mean square). Half of the valence offsets were within 0.38 eV, but 19 missed by over 1 eV, and the worst by 3.9 eV. Sorted afterwards, those with a face that is said to be made neutral by a partly filled plane, or with a warning of a field, did no better than predicting no change, and those with a gap of over 6 eV were about 1.2 eV off. The work and the dipole are unchecked. About a fifth of the library was added after this comparison: most of its magnets, ordered alloys and semimetals, every crystal of over 24 atoms, and those with Pr, Nd or a noble gas.", "properties": {"valence offset": {"bar": "missed, with a mean error in a change of 0.92 eV, against a bar of 0.35 and 1.76 for predicting no change", "least_change_taken_as_resolved": "0.95 eV"}, "conduction offset": {"bar": "missed, with a mean error in a change of 0.70 eV, against a bar of 0.35 and 1.42 for predicting no change", "least_change_taken_as_resolved": "0.95 eV"}}}, "known_limit": "Our DFT code often warns that a k-mesh, which is shifted off Γ, lacks the crystal's symmetry. For 107 bulk crystals with that warning, the HSE06 gaps were within 0.1 eV of VASP's. Its effect on the slabs is untested.", "warnings": ["HSE06 can miss a magnet's gap by over 1 eV. It makes those of iron(III)'s and chromium(III)'s oxides too wide, and those of manganese(II)'s compounds too narrow.", "Nothing tests how far the two crystals would react in time, or whether this interface could be grown. Other faces, endings or oxygen contents can give very different values."], "caution": "Some of these results are doubtful; see the notes after them.", "substrate": {"formula": "CrGeTe3", "space_group": "R-3", "lattice_lengths_A": [6.875, 6.875, 20.793], "face": "(0001)", "cells_in_the_ending": 1, "outer_planes_before_relaxing": "Te₃, Ge at 0.5 Å, Cr₂ at 1.7 Å, Ge at 2.9 Å", "on_the_relaxed_bare_face": "each element's outermost atom lies at a depth of 0.0 Å for Te, 0.5 Å for Ge and 1.7 Å for Cr", "hse06_gap_eV": 0.55, "r2scan_rvv10_gap_without_spin_orbit_coupling_eV": 0.65, "spin_orbit_coupling_included": true, "bare_ionisation_energy_eV": 5.11, "bare_electron_affinity_eV": 4.56}, "film": {"formula": "CaCrO4", "space_group": "I4_1/amd", "lattice_lengths_A": [7.217, 7.217, 6.256], "face": "(100)", "cells_in_the_ending": 1, "outer_planes_before_relaxing": "O₂, Ca₂Cr₂O₄ at 1.3 Å, O₂ at 2.6 Å", "on_the_relaxed_bare_face": "each element's outermost atom lies at a depth of 0.0 Å for O, 1.2 Å for Cr and 1.4 Å for Ca", "note": "The lattice lengths are the unstrained crystal's, and the bare levels the strained film's.", "hse06_gap_eV": 3.56, "r2scan_rvv10_gap_without_spin_orbit_coupling_eV": 2.47, "spin_orbit_coupling_included": false, "bare_ionisation_energy_eV": null, "bare_electron_affinity_eV": null}, "fit": "2 cells of CaCrO₄(100) on 2 of CrGeTe₃(0001), with [010] along [2-1-10], in 81.9 Å² and 200 atoms; the film is strained by −4.7% and −4.8% in the plane and +2.2% along its normal", "values": {"valence_offset_eV": -3.38, "conduction_offset_eV": -0.38, "work_of_separation_J_per_m2": null, "shortest_distance_across_A": 3.09, "interface_dipole_eV": null, "alignment": "staggered (type II), with the lower conduction edge in CaCrO₄ and the higher valence edge in CrGeTe₃"}, "standard_errors": {"valence_offset_eV": 0.2, "conduction_offset_eV": 0.2, "interface_dipole_eV": null}, "definitions": {"valence_offset_eV": "The film's valence edge less the substrate's.", "conduction_offset_eV": "The film's conduction edge less the substrate's.", "work_of_separation_J_per_m2": "The energy to part the interface into two relaxed slabs, with the film still strained.", "shortest_distance_across_A": "The shortest distance between an atom of the substrate and one of the film.", "interface_dipole_eV": "How far joining raises the film's levels against the substrate's, from where a common vacuum level puts them.", "standard_errors": "Rough allowances for tied endings, a field in a slab, charge in r²SCAN's bands or a semimetal's gap on the k-mesh. They aren't statistical, and leave out the method's own error."}, "search": ["CrGeTe₃ ends, before relaxing and in one cell of its face, in Te₃, Ge at 0.5 Å, Cr₂ at 1.7 Å, Ge at 2.9 Å", "CaCrO₄ ends, before relaxing and in one cell of its face, in O₂, Ca₂Cr₂O₄ at 1.3 Å, O₂ at 2.6 Å", "the potential has no spin, and was given Al in place of Cr", "in the search, magnetic CrGeTe₃ kept its bulk's structure throughout"], "other_endings": [], "bonding": "shortest distance across 3.09 Å (O–Ge, the film's atom first); contacts within 1.17 times their covalent radii and 0.7 Å of both atoms' shortest: none", "magnetism": ["bulk CrGeTe₃ is ferromagnetic, with 3.3 µB on Cr and 3.0 µB for each formula unit, which came lowest from 8 collinear starts in VASP's r²SCAN before it was relaxed, though another nearly ties with it; longer and non-collinear orders weren't tried, and the real crystal's may differ", "in our DFT code's spheres, which differ from VASP's, its magnetic atoms nearest the interface have 3.2 µB on Cr, against 3.2 µB on Cr at the bare face; inside the slab they have 3.2 µB on Cr", "CrGeTe₃'s spin–orbit shifts are for one arbitrary direction of its spins", "with spins started as in the bulk, the joined cell has 48.0 µB, and its parts 48.0"], "moments_of_the_structures_atoms_bohr_magnetons": [-0.09, -0.09, -0.09, 0.03, 3.2, 3.19, 0.03, -0.09, -0.09, -0.09, -0.09, -0.09, -0.09, 0.03, 3.2, 3.2, 0.03, -0.09, -0.09, -0.09, -0.09, -0.09, -0.09, 0.03, 3.2, 3.2, 0.03, -0.09, -0.09, -0.09, -0.09, -0.09, -0.09, 0.03, 3.19, 3.19, 0.03, -0.09, -0.09, -0.1, -0.09, -0.09, -0.09, 0.03, 3.2, 3.19, 0.03, -0.09, -0.09, -0.09, -0.09, -0.09, -0.09, 0.03, 3.2, 3.2, 0.03, -0.09, -0.09, -0.09, -0.09, -0.09, -0.09, 0.03, 3.2, 3.2, 0.03, -0.09, -0.09, -0.09, -0.09, -0.09, -0.09, 0.03, 3.19, 3.19, 0.03, -0.09, -0.09, -0.1, -0.0, 0.0, 0.0, 0.0, 0.0, 0.0, -0.0, 0.0, -0.0, 0.0, 0.0, 0.0, -0.0, -0.0, -0.0, -0.0, 0.0, 0.0, -0.0, -0.0, -0.0, -0.0, -0.0, -0.0, -0.0, -0.0, -0.0, 0.0, 0.0, 0.0, -0.0, -0.0, -0.0, -0.0, -0.0, -0.0, 0.0, 0.0, 0.0, -0.0, 0.0, 0.0, -0.0, -0.0, -0.0, -0.0, -0.0, -0.0, 0.0, -0.0, 0.0, 0.0, -0.0, 0.0, -0.0, -0.0, -0.0, -0.0, -0.0, -0.0, -0.0, 0.0, -0.0, 0.0, 0.0, 0.0, -0.0, 0.0, 0.0, -0.0, 0.0, 0.0, -0.0, -0.0, -0.0, 0.0, 0.0, 0.0, -0.0, -0.0, -0.0, -0.0, -0.0, -0.0, -0.0, -0.0, 0.0, -0.0, 0.0, 0.0, -0.0, -0.0, -0.0, -0.0, -0.0, -0.0, -0.0, -0.0, -0.0, 0.0, 0.0, 0.0, -0.0, -0.0, -0.0, -0.0, -0.0, -0.0, -0.0, 0.0, 0.0, 0.0, 0.0, -0.0, -0.0, -0.0, -0.0, -0.0, -0.0, -0.0], "structure": {"cell_A": [[6.875, 0.0, 0.0], [0.0, 11.908, 0.0], [0.0, 0.0, 57.6]], "symbols": "Te Te Te Ge Cr Cr Ge Te Te Te Te Te Te Ge Cr Cr Ge Te Te Te Te Te Te Ge Cr Cr Ge Te Te Te Te Te Te Ge Cr Cr Ge Te Te Te Te Te Te Ge Cr Cr Ge Te Te Te Te Te Te Ge Cr Cr Ge Te Te Te Te Te Te Ge Cr Cr Ge Te Te Te Te Te Te Ge Cr Cr Ge Te Te Te O O Ca Ca Cr Cr O O O O O O O O Ca Ca Cr Cr O O O O O O O O Ca Ca Cr Cr O O O O O O O O Ca Ca Cr Cr O O O O O O O O Ca Ca Cr Cr O O O O O O O O Ca Ca Cr Cr O O O O O O O O Ca Ca Cr Cr O O O O O O O O Ca Ca Cr Cr O O O O O O O O Ca Ca Cr Cr O O O O O O O O Ca Ca Cr Cr O O O O O O", "substrate_atoms": 80, "positions_from_the_learned_potential_A": [[2.15, 0.2, 6.77], [5.62, 1.76, 6.77], [2.54, 3.99, 6.77], [6.88, 3.97, 7.31], [3.44, 1.98, 8.48], [6.88, 0.0, 8.52], [6.88, 3.97, 9.69], [1.29, 1.78, 10.23], [4.69, 0.22, 10.23], [4.34, 3.95, 10.23], [2.15, 4.17, 13.71], [5.62, 5.73, 13.71], [5.97, 2.0, 13.71], [3.44, 1.98, 14.24], [3.44, 5.95, 15.41], [6.88, 3.97, 15.45], [3.44, 1.98, 16.62], [1.29, 5.75, 17.16], [4.69, 4.19, 17.16], [0.9, 1.96, 17.16], [5.59, 2.19, 20.64], [2.19, 3.75, 20.64], [2.54, 0.02, 20.64], [3.44, 5.95, 21.17], [0.0, 3.97, 22.34], [3.44, 1.98, 22.38], [3.44, 5.95, 23.55], [4.72, 3.77, 24.09], [1.25, 2.21, 24.09], [0.9, 5.93, 24.09], [2.15, 0.2, 27.57], [5.62, 1.76, 27.57], [2.54, 3.99, 27.57], [6.88, 3.97, 28.1], [3.44, 1.98, 29.27], [6.88, 0.0, 29.32], [6.88, 3.97, 30.48], [1.29, 1.78, 31.02], [4.69, 0.22, 31.02], [4.34, 3.95, 31.02], [5.59, 6.16, 6.77], [2.19, 7.72, 6.77], [5.97, 9.94, 6.77], [3.44, 9.92, 7.31], [0.0, 7.94, 8.48], [3.44, 5.95, 8.52], [3.44, 9.92, 9.69], [4.72, 7.74, 10.23], [1.25, 6.18, 10.23], [0.9, 9.9, 10.23], [5.59, 10.12, 13.71], [2.19, 11.69, 13.71], [2.54, 7.96, 13.71], [6.88, 7.94, 14.24], [0.0, 11.91, 15.41], [3.44, 9.92, 15.45], [6.88, 7.94, 16.62], [4.72, 11.71, 17.16], [1.25, 10.15, 17.16], [4.34, 7.92, 17.16], [2.15, 8.14, 20.64], [5.62, 9.7, 20.64], [5.97, 5.97, 20.64], [6.88, 11.91, 21.17], [3.44, 9.92, 22.34], [6.88, 7.94, 22.38], [6.88, 11.91, 23.55], [1.29, 9.72, 24.09], [4.69, 8.16, 24.09], [4.34, 11.89, 24.09], [5.59, 6.16, 27.57], [2.19, 7.72, 27.57], [5.97, 9.94, 27.57], [3.44, 9.92, 28.1], [0.0, 7.94, 29.27], [3.44, 5.95, 29.32], [3.44, 9.92, 30.48], [4.72, 7.74, 31.02], [1.25, 6.18, 31.02], [0.9, 9.9, 31.02], [2.79, 9.62, 50.83], [5.99, 10.28, 50.82], [6.13, 0.31, 49.42], [2.66, 7.69, 49.42], [2.67, 10.64, 49.6], [6.12, 9.26, 49.59], [1.41, 11.67, 49.8], [0.51, 8.23, 49.79], [3.95, 11.66, 49.51], [4.83, 8.24, 49.5], [6.25, 10.15, 48.22], [2.54, 9.76, 48.22], [6.2, 0.76, 47.15], [2.57, 1.29, 47.15], [2.66, 9.27, 45.87], [6.11, 10.64, 45.87], [6.11, 7.68, 45.83], [2.67, 0.33, 45.83], [4.83, 8.67, 45.94], [3.95, 11.24, 45.94], [0.51, 8.67, 45.74], [1.39, 11.24, 45.74], [2.75, 1.26, 44.51], [6.02, 0.79, 44.51], [2.58, 9.72, 43.52], [6.19, 10.19, 43.52], [6.12, 0.33, 42.17], [2.65, 7.67, 42.17], [2.68, 10.64, 42.17], [6.09, 9.27, 42.17], [1.42, 11.64, 42.17], [0.48, 8.27, 42.17], [3.98, 11.64, 42.17], [4.79, 8.27, 42.17], [6.19, 10.19, 40.82], [2.59, 9.72, 40.82], [6.02, 0.79, 39.83], [2.75, 1.26, 39.83], [2.66, 9.27, 38.5], [6.1, 10.64, 38.5], [6.1, 7.67, 38.51], [2.66, 0.33, 38.5], [4.83, 8.68, 38.41], [3.94, 11.23, 38.41], [0.52, 8.65, 38.57], [1.38, 11.26, 38.57], [2.6, 1.31, 37.19], [6.08, 0.74, 37.19], [2.38, 9.79, 36.1], [6.39, 10.12, 36.1], [6.17, 0.28, 34.93], [2.58, 7.71, 34.95], [2.68, 10.67, 34.76], [6.08, 9.23, 34.77], [1.46, 11.72, 34.37], [0.42, 8.18, 34.38], [3.96, 11.66, 35.01], [4.79, 8.25, 35.03], [5.84, 10.25, 33.55], [2.92, 9.63, 33.54], [2.79, 3.67, 50.83], [5.99, 4.32, 50.82], [6.13, 6.26, 49.42], [2.66, 1.73, 49.42], [2.67, 4.69, 49.6], [6.12, 3.3, 49.59], [1.41, 5.72, 49.8], [0.51, 2.28, 49.79], [3.95, 5.71, 49.51], [4.83, 2.28, 49.5], [6.25, 4.2, 48.22], [2.54, 3.8, 48.22], [6.2, 6.71, 47.15], [2.57, 7.24, 47.15], [2.66, 3.31, 45.87], [6.11, 4.69, 45.87], [6.11, 1.72, 45.83], [2.67, 6.28, 45.83], [4.83, 2.72, 45.94], [3.95, 5.29, 45.94], [0.51, 2.71, 45.74], [1.39, 5.29, 45.74], [2.75, 7.22, 44.51], [6.02, 6.74, 44.51], [2.58, 3.76, 43.52], [6.19, 4.24, 43.52], [6.12, 6.28, 42.17], [2.65, 1.72, 42.17], [2.68, 4.69, 42.17], [6.09, 3.32, 42.17], [1.42, 5.69, 42.17], [0.48, 2.32, 42.17], [3.98, 5.69, 42.17], [4.79, 2.31, 42.17], [6.19, 4.24, 40.82], [2.59, 3.77, 40.82], [6.02, 6.74, 39.83], [2.75, 7.21, 39.83], [2.66, 3.32, 38.5], [6.11, 4.68, 38.5], [6.08, 1.71, 38.5], [2.69, 6.29, 38.5], [4.81, 2.72, 38.47], [3.96, 5.28, 38.47], [0.5, 2.7, 38.5], [1.39, 5.3, 38.51], [2.68, 7.26, 37.19], [6.17, 6.69, 37.19], [2.93, 3.83, 36.1], [5.84, 4.16, 36.09], [6.02, 6.24, 34.95], [2.73, 1.76, 34.93], [2.64, 4.72, 34.76], [6.12, 3.28, 34.75], [1.35, 5.7, 35.02], [0.53, 2.29, 34.99], [3.86, 5.77, 34.39], [4.89, 2.23, 34.38], [6.34, 4.32, 33.54], [2.41, 3.7, 33.54]], "relaxed_positions_A": [[2.15, 0.2, 6.77], [5.62, 1.76, 6.77], [2.54, 3.99, 6.77], [6.88, 3.97, 7.31], [3.44, 1.98, 8.48], [6.88, 0.0, 8.52], [6.88, 3.97, 9.69], [1.29, 1.78, 10.23], [4.69, 0.22, 10.23], [4.34, 3.95, 10.23], [2.15, 4.17, 13.71], [5.62, 5.73, 13.71], [5.97, 2.0, 13.71], [3.44, 1.98, 14.24], [3.44, 5.95, 15.41], [6.88, 3.97, 15.45], [3.44, 1.98, 16.62], [1.29, 5.75, 17.16], [4.69, 4.19, 17.16], [0.9, 1.96, 17.16], [5.59, 2.19, 20.64], [2.19, 3.75, 20.64], [2.54, 0.02, 20.64], [3.44, 5.95, 21.17], [0.0, 3.97, 22.34], [3.44, 1.98, 22.38], [3.44, 5.95, 23.55], [4.72, 3.77, 24.09], [1.25, 2.21, 24.09], [0.9, 5.93, 24.09], [2.16, 0.2, 27.57], [5.62, 1.77, 27.58], [2.54, 3.98, 27.58], [6.88, 3.97, 28.13], [3.44, 1.99, 29.29], [6.87, -0.0, 29.31], [6.88, 3.97, 30.51], [1.27, 1.77, 31.03], [4.69, 0.23, 31.03], [4.34, 3.96, 31.01], [5.59, 6.16, 6.77], [2.19, 7.72, 6.77], [5.97, 9.94, 6.77], [3.44, 9.92, 7.31], [0.0, 7.94, 8.48], [3.44, 5.95, 8.52], [3.44, 9.92, 9.69], [4.72, 7.74, 10.23], [1.25, 6.18, 10.23], [0.9, 9.9, 10.23], [5.59, 10.12, 13.71], [2.19, 11.69, 13.71], [2.54, 7.96, 13.71], [6.88, 7.94, 14.24], [0.0, 11.91, 15.41], [3.44, 9.92, 15.45], [6.88, 7.94, 16.62], [4.72, 11.71, 17.16], [1.25, 10.15, 17.16], [4.34, 7.92, 17.16], [2.15, 8.14, 20.64], [5.62, 9.7, 20.64], [5.97, 5.97, 20.64], [6.88, 11.91, 21.17], [3.44, 9.92, 22.34], [6.88, 7.94, 22.38], [6.88, 11.91, 23.55], [1.29, 9.72, 24.09], [4.69, 8.16, 24.09], [4.34, 11.89, 24.09], [5.6, 6.16, 27.57], [2.19, 7.73, 27.57], [5.97, 9.94, 27.58], [3.44, 9.92, 28.13], [0.0, 7.94, 29.29], [3.44, 5.95, 29.31], [3.44, 9.92, 30.51], [4.72, 7.72, 31.04], [1.26, 6.18, 31.03], [0.9, 9.92, 31.01], [2.79, 9.62, 50.81], [5.99, 10.27, 50.81], [6.13, 0.31, 49.4], [2.66, 7.68, 49.41], [2.67, 10.64, 49.59], [6.12, 9.26, 49.58], [1.41, 11.67, 49.79], [0.51, 8.23, 49.78], [3.95, 11.66, 49.5], [4.83, 8.24, 49.49], [6.25, 10.15, 48.21], [2.54, 9.76, 48.21], [6.2, 0.76, 47.13], [2.57, 1.29, 47.13], [2.66, 9.27, 45.86], [6.11, 10.64, 45.86], [6.11, 7.67, 45.82], [2.67, 0.33, 45.82], [4.82, 8.67, 45.92], [3.95, 11.24, 45.92], [0.51, 8.67, 45.73], [1.39, 11.24, 45.73], [2.75, 1.26, 44.5], [6.02, 0.79, 44.5], [2.58, 9.72, 43.51], [6.18, 10.19, 43.51], [6.12, 0.33, 42.16], [2.65, 7.67, 42.16], [2.68, 10.64, 42.16], [6.09, 9.27, 42.16], [1.42, 11.64, 42.16], [0.48, 8.27, 42.16], [3.98, 11.64, 42.16], [4.79, 8.26, 42.16], [6.19, 10.19, 40.81], [2.59, 9.72, 40.81], [6.02, 0.79, 39.82], [2.75, 1.26, 39.82], [2.66, 9.27, 38.46], [6.11, 10.64, 38.46], [6.1, 7.67, 38.49], [2.66, 0.33, 38.49], [4.83, 8.68, 38.4], [3.94, 11.23, 38.4], [0.52, 8.65, 38.57], [1.37, 11.25, 38.57], [2.59, 1.3, 37.18], [6.08, 0.75, 37.18], [2.37, 9.77, 36.1], [6.39, 10.14, 36.1], [6.16, 0.28, 34.87], [2.59, 7.71, 34.89], [2.68, 10.67, 34.77], [6.08, 9.23, 34.78], [1.46, 11.71, 34.38], [0.42, 8.18, 34.4], [3.96, 11.66, 35.04], [4.8, 8.24, 35.07], [5.83, 10.24, 33.56], [2.93, 9.65, 33.55], [2.79, 3.66, 50.81], [5.99, 4.32, 50.81], [6.13, 6.26, 49.4], [2.66, 1.73, 49.41], [2.67, 4.69, 49.59], [6.12, 3.3, 49.58], [1.41, 5.71, 49.79], [0.51, 2.28, 49.78], [3.95, 5.71, 49.5], [4.83, 2.28, 49.49], [6.25, 4.19, 48.21], [2.54, 3.8, 48.21], [6.2, 6.71, 47.13], [2.57, 7.24, 47.13], [2.66, 3.31, 45.86], [6.11, 4.69, 45.86], [6.11, 1.72, 45.82], [2.67, 6.28, 45.82], [4.82, 2.71, 45.92], [3.95, 5.29, 45.92], [0.51, 2.71, 45.73], [1.39, 5.29, 45.73], [2.75, 7.21, 44.5], [6.02, 6.74, 44.5], [2.58, 3.76, 43.51], [6.18, 4.23, 43.51], [6.12, 6.28, 42.16], [2.65, 1.72, 42.16], [2.68, 4.68, 42.16], [6.09, 3.31, 42.16], [1.42, 5.69, 42.16], [0.48, 2.32, 42.16], [3.98, 5.69, 42.16], [4.79, 2.31, 42.16], [6.19, 4.24, 40.81], [2.59, 3.76, 40.81], [6.02, 6.74, 39.82], [2.75, 7.21, 39.82], [2.66, 3.32, 38.46], [6.11, 4.68, 38.46], [6.08, 1.71, 38.49], [2.69, 6.28, 38.49], [4.81, 2.73, 38.47], [3.96, 5.27, 38.46], [0.5, 2.7, 38.5], [1.39, 5.3, 38.51], [2.68, 7.26, 37.18], [6.18, 6.7, 37.18], [2.93, 3.8, 36.1], [5.83, 4.18, 36.1], [6.03, 6.24, 34.89], [2.72, 1.76, 34.87], [2.64, 4.72, 34.77], [6.12, 3.28, 34.76], [1.36, 5.71, 35.05], [0.52, 2.28, 35.02], [3.86, 5.76, 34.41], [4.89, 2.24, 34.4], [6.35, 4.3, 33.54], [2.4, 3.71, 33.54]], "largest_force_eV_per_A": 0.023}, "notes_on_the_results": {"warnings": ["In the slab of CaCrO₄, the elements' potentials have shifted from the bulk's by amounts that differ by 0.62 eV, and their mean places its edges.", "In r²SCAN's narrower gaps the two crystals' bands overlap, so charge that passes between them may make the offsets too small.", "The comparison with measurements had no search of the whole zone, and took every spin–orbit shift from r²SCAN, so it doesn't test how the edges of CrGeTe₃ are found here."], "why_null": "Values of bare_ionisation_energy_eV, bare_electron_affinity_eV, work_of_separation_J_per_m2 and interface_dipole_eV that aren't known to be sound are left out."}, "run_times": ["structure search with the learned potential PET-MAD and D3 (200 atoms): 549 s on 16 vCPUs (AMD EPYC).", "r²SCAN+rVV10 potentials and edges of a bulk crystal in our DFT code, 2 runs (10 to 12 atoms): 6 to 16 s each on 16 vCPUs (AMD EPYC, Intel Xeon).", "HSE06 band edges of a bulk crystal in our DFT code, 2 runs (10 to 12 atoms): 11 to 57 s each on 16 vCPUs (Intel Xeon).", "r²SCAN+rVV10 relaxation of a slab in our DFT code, 3 runs (80 to 200 atoms): 51 to 1,424 s each on 16 vCPUs (AMD EPYC, Intel Xeon).", "r²SCAN+rVV10 single point of a slab in our DFT code (200 atoms): 525 s on 60 vCPUs (Intel Xeon).", "r²SCAN+rVV10 single point of a slab in our DFT code, 2 runs (80 to 120 atoms): 63 to 150 s each on 16 vCPUs (AMD EPYC, Intel Xeon).", "HSE06 band edges of CrGeTe₃, at listed points and over the zone, in our DFT code (10 atoms): 70 s on 16 vCPUs (AMD EPYC).", "HSE06 band edges of CrGeTe₃ over the zone, without and with spin–orbit coupling, each started from r²SCAN, in our DFT code (10 atoms): 4,321 s on 16 vCPUs (Intel Xeon).", "HSE06 band edges of CaCrO₄, at listed points and over the zone, in our DFT code (12 atoms): 13 s on 16 vCPUs (AMD EPYC)."]}